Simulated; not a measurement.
{"material": "I-42m Cu₂CdGeSe₄(001) on I-4 InPS₄(100)", "family": "junctions of semiconductors and insulators", "design": {"substrate": "InPS4", "film": "Cu2CdGeSe4", "fit": 1}, "method": "One abrupt interface between two stoichiometric slabs in vacuum, at 0 K, with the film strained to the substrate. Indices are on the axes of each space group's standard setting. Each crystal was relaxed beforehand in r²SCAN+rVV10 in VASP. The learned potential PET-MAD ranked its faces and endings, and with D3 chose the arrangement, and but for magnetic metals and some other magnets set the film's thinning and inner displacements and each slab's far face, which DFT holds as they are. r²SCAN+rVV10 in our DFT code (PAW, 480 eV, dipole correction) relaxed up to 6 Å on each side of the interface, and the same atoms of each slab alone, for up to three pairs of endings. The values are those of the pair with the highest work of separation less the cost of its two cuts, which is the potential's less what the bare slabs gain in DFT. Band edges are those of the unstrained bulk crystals in HSE06, plus any spin–orbit shift from r²SCAN in VASP, lined up by the atoms' potentials in each slab's middle, and followed to the interface along any field there.", "check_against_measurements": {"summary": "The valence offsets were compared with published measurements on 103 pairs, whatever face was measured, and the conduction offsets on 40, many of them derived from measured gaps. They were 0.91 and 0.93 eV off (root mean square). Half of the valence offsets were within 0.38 eV, but 19 missed by over 1 eV, and the worst by 3.9 eV. Sorted afterwards, those with a face that is said to be made neutral by a partly filled plane, or with a warning of a field, did no better than predicting no change, and those with a gap of over 6 eV were about 1.2 eV off. The work and the dipole are unchecked. About a fifth of the library was added after this comparison: most of its magnets, ordered alloys and semimetals, every crystal of over 24 atoms, and those with Pr, Nd or a noble gas.", "properties": {"valence offset": {"bar": "missed, with a mean error in a change of 0.92 eV, against a bar of 0.35 and 1.76 for predicting no change", "least_change_taken_as_resolved": "0.95 eV"}, "conduction offset": {"bar": "missed, with a mean error in a change of 0.70 eV, against a bar of 0.35 and 1.42 for predicting no change", "least_change_taken_as_resolved": "0.95 eV"}}}, "warnings": ["Nothing tests how far the two crystals would react in time, or whether this interface could be grown. Other faces, endings or oxygen contents can give very different values."], "caution": "Some of these results are doubtful; see the notes after them.", "substrate": {"formula": "InPS4", "space_group": "I-4", "lattice_lengths_A": [5.637, 5.637, 9.058], "face": "(100)", "cells_in_the_ending": 1, "outer_planes_before_relaxing": "S₂, InP at 1.3 Å, S₂ at 2.6 Å, S₂ at 2.9 Å (the cut goes through a plane of S₃, and leaves it partly filled, with S₂)", "on_the_relaxed_bare_face": "each element's outermost atom lies at a depth of 0.0 Å for S, 1.2 Å for P and 2.0 Å for In", "hse06_gap_eV": 3.47, "r2scan_rvv10_gap_without_spin_orbit_coupling_eV": 2.81, "spin_orbit_coupling_included": true, "bare_ionisation_energy_eV": 7.36, "bare_electron_affinity_eV": 3.9}, "film": {"formula": "Cu2CdGeSe4", "space_group": "I-42m", "lattice_lengths_A": [5.754, 5.754, 11.037], "face": "(001)", "cells_in_the_ending": 1, "outer_planes_before_relaxing": "Cu, Se₂ at 1.3 Å, CdGe at 2.8 Å (the cut goes through a plane of Cu₂, and leaves it partly filled, with Cu)", "on_the_relaxed_bare_face": "each element's outermost atom lies at a depth of 0.0 Å for Cu, 0.1 Å for Se, 1.6 Å for Cd and 1.6 Å for Ge", "note": "The lattice lengths are the unstrained crystal's, and the bare levels the strained film's.", "hse06_gap_eV": 0.83, "r2scan_rvv10_gap_without_spin_orbit_coupling_eV": 0.17, "spin_orbit_coupling_included": true, "bare_ionisation_energy_eV": 5.31, "bare_electron_affinity_eV": 4.48}, "fit": "3 cells of Cu₂CdGeSe₄(001) on 2 of InPS₄(100), with [010] along [010], in 102.1 Å² and 180 atoms; the film is strained by +5.0% and −2.0% in the plane and −1.9% along its normal", "values": {"valence_offset_eV": 2.41, "conduction_offset_eV": -0.22, "work_of_separation_J_per_m2": 0.23, "shortest_distance_across_A": 2.24, "interface_dipole_eV": 0.36, "alignment": "straddling (type I), with the lower conduction edge in Cu₂CdGeSe₄ and the higher valence edge in Cu₂CdGeSe₄"}, "standard_errors": {}, "definitions": {"valence_offset_eV": "The film's valence edge less the substrate's.", "conduction_offset_eV": "The film's conduction edge less the substrate's.", "work_of_separation_J_per_m2": "The energy to part the interface into two relaxed slabs, with the film still strained.", "shortest_distance_across_A": "The shortest distance between an atom of the substrate and one of the film.", "interface_dipole_eV": "How far joining raises the film's levels against the substrate's, from where a common vacuum level puts them."}, "search": ["the learned potential PET-MAD, with D3's dispersion, relaxed 32 placings, and has a work of separation of 0.29 J/m² for this one", "InPS₄ ends, before relaxing and in one cell of its face, in S₂, InP at 1.3 Å, S₂ at 2.6 Å, S₂ at 2.9 Å (the cut goes through a plane of S₃, and leaves it partly filled, with S₂)", "Cu₂CdGeSe₄ ends, before relaxing and in one cell of its face, in Cu, Se₂ at 1.3 Å, CdGe at 2.8 Å (the cut goes through a plane of Cu₂, and leaves it partly filled, with Cu)"], "other_endings": [], "bonding": "shortest distance across 2.24 Å (Cu–S, the film's atom first); contacts within 1.17 times their covalent radii and 0.7 Å of both atoms' shortest: Cu–S 2.0 per nm² at 2.24–2.26 Å", "structure": {"cell_A": [[5.637, 0.0, 0.0], [0.0, 18.116, 0.0], [0.0, 0.0, 56.0]], "symbols": "S S In P S S S S In P S S S S In P S S S S In P S S S S In P S S S S In P S S S S In P S S S S In P S S S S In P S S S S In P S S S S In P S S S S In P S S S S In P S S S S In P S S Cu Se Se Cd Ge Se Se Cu Cu Se Se Cd Ge Se Se Cu Cu Se Se Cd Ge Se Se Cu Cu Se Se Cd Ge Se Se Cu Cu Se Se Cd Ge Se Se Cu Cu Se Se Cd Ge Se Se Cu Cu Se Se Cd Ge Se Se Cu Cu Se Se Cd Ge Se Se Cu Cu Se Se Cd Ge Se Se Cu Cu Se Se Cd Ge Se Se Cu Cu Se Se Cd Ge Se Se Cu Cu Se Se Cd Ge Se Se Cu", "substrate_atoms": 84, "positions_from_the_learned_potential_A": [[3.79, 7.94, 7.29], [1.34, 5.67, 7.45], [5.18, 17.26, 9.29], [2.59, 6.72, 8.45], [4.07, 5.72, 9.6], [1.82, 7.91, 10.0], [1.07, 3.35, 10.11], [4.23, 1.2, 10.37], [2.82, 4.53, 11.45], [5.63, 2.24, 11.45], [1.33, 1.14, 12.52], [4.55, 3.34, 12.8], [3.91, 7.87, 12.92], [1.47, 5.71, 13.18], [0.0, 0.0, 14.27], [2.82, 6.79, 14.27], [4.17, 5.71, 15.36], [1.73, 7.87, 15.62], [1.09, 3.34, 15.74], [4.29, 1.18, 16.0], [2.82, 4.53, 17.09], [0.0, 2.26, 17.09], [1.35, 1.18, 18.18], [4.55, 3.34, 18.44], [3.91, 7.87, 18.56], [1.47, 5.71, 18.82], [0.0, 0.0, 19.91], [2.82, 6.79, 19.91], [4.17, 5.71, 21.0], [1.73, 7.88, 21.26], [1.12, 3.38, 21.58], [4.38, 1.13, 21.79], [2.89, 4.61, 22.84], [0.04, 2.24, 22.89], [1.43, 1.2, 24.01], [4.57, 3.35, 24.23], [3.92, 7.94, 24.03], [1.63, 5.86, 24.72], [0.52, 17.2, 24.95], [3.1, 7.03, 25.71], [4.39, 6.09, 26.85], [1.99, 8.42, 26.75], [3.79, 17.0, 7.29], [1.34, 14.73, 7.45], [5.18, 8.21, 9.29], [2.59, 15.78, 8.45], [4.07, 14.78, 9.6], [1.82, 16.97, 10.0], [1.07, 12.41, 10.11], [4.23, 10.26, 10.37], [2.82, 13.59, 11.45], [5.63, 11.3, 11.45], [1.33, 10.2, 12.52], [4.55, 12.4, 12.8], [3.91, 16.93, 12.92], [1.47, 14.77, 13.18], [0.0, 9.06, 14.27], [2.82, 15.85, 14.27], [4.17, 14.77, 15.36], [1.73, 16.93, 15.62], [1.09, 12.4, 15.74], [4.29, 10.24, 16.0], [2.82, 13.59, 17.09], [0.0, 11.32, 17.09], [1.35, 10.24, 18.18], [4.55, 12.4, 18.44], [3.91, 16.93, 18.56], [1.47, 14.77, 18.82], [0.0, 9.06, 19.91], [2.82, 15.85, 19.91], [4.17, 14.77, 21.0], [1.74, 16.95, 21.26], [1.02, 12.51, 21.31], [4.29, 10.24, 21.6], [2.82, 13.56, 22.67], [5.63, 11.36, 22.65], [1.46, 10.37, 23.68], [4.54, 12.38, 24.04], [3.84, 16.83, 24.4], [1.51, 14.71, 24.51], [0.5, 8.39, 24.8], [3.02, 15.47, 25.78], [4.16, 14.23, 26.71], [1.77, 16.58, 27.03], [0.21, 14.41, 48.71], [4.17, 0.85, 48.62], [1.88, 15.89, 48.62], [0.21, 17.43, 47.17], [3.03, 14.41, 47.12], [1.71, 0.95, 45.64], [4.34, 15.79, 45.64], [3.02, 17.43, 44.45], [0.2, 2.33, 44.4], [1.5, 16.05, 43.19], [4.53, 0.7, 43.19], [3.02, 14.42, 41.72], [0.2, 17.43, 41.72], [4.54, 16.05, 40.24], [1.51, 0.7, 40.24], [0.2, 14.41, 39.03], [3.02, 17.43, 38.99], [4.32, 0.95, 37.78], [1.71, 15.8, 37.78], [0.2, 17.44, 36.31], [3.02, 14.41, 36.3], [1.72, 0.95, 34.83], [4.33, 15.79, 34.83], [2.98, 17.39, 33.65], [0.2, 2.33, 33.58], [1.51, 16.04, 32.35], [4.51, 0.69, 32.47], [3.02, 14.45, 30.75], [0.17, 17.49, 30.95], [4.66, 16.1, 29.41], [1.33, 0.91, 29.55], [2.83, 17.38, 28.89], [0.21, 2.33, 48.71], [4.17, 6.89, 48.62], [1.88, 3.81, 48.62], [0.21, 5.35, 47.17], [3.03, 2.33, 47.12], [1.71, 6.99, 45.64], [4.34, 3.72, 45.64], [3.02, 5.35, 44.45], [0.2, 8.37, 44.4], [1.5, 3.97, 43.19], [4.53, 6.74, 43.19], [3.02, 2.34, 41.72], [0.2, 5.36, 41.72], [4.54, 3.97, 40.24], [1.51, 6.74, 40.24], [0.2, 2.33, 39.03], [3.02, 5.35, 38.99], [4.32, 6.99, 37.78], [1.71, 3.72, 37.78], [0.2, 5.36, 36.31], [3.02, 2.34, 36.3], [1.72, 6.99, 34.83], [4.33, 3.72, 34.83], [3.07, 5.4, 33.66], [0.23, 8.4, 33.53], [1.54, 3.99, 32.49], [4.55, 6.75, 32.37], [3.04, 2.36, 30.97], [0.24, 5.29, 30.96], [4.68, 3.84, 29.54], [1.39, 6.69, 29.43], [3.28, 5.56, 28.74], [0.21, 8.37, 48.71], [4.17, 12.93, 48.62], [1.88, 9.85, 48.62], [0.21, 11.39, 47.17], [3.03, 8.37, 47.12], [1.71, 13.03, 45.64], [4.34, 9.75, 45.64], [3.02, 11.39, 44.45], [0.2, 14.41, 44.4], [1.5, 10.01, 43.19], [4.53, 12.78, 43.19], [3.02, 8.38, 41.72], [0.2, 11.4, 41.72], [4.54, 10.01, 40.24], [1.51, 12.78, 40.24], [0.2, 8.37, 39.03], [3.02, 11.39, 38.99], [4.32, 13.03, 37.78], [1.71, 9.76, 37.78], [0.2, 11.4, 36.31], [3.02, 8.38, 36.3], [1.72, 13.03, 34.83], [4.33, 9.76, 34.83], [3.03, 11.4, 33.6], [0.19, 14.39, 33.52], [1.55, 10.01, 32.31], [4.51, 12.78, 32.31], [3.04, 8.31, 30.77], [0.22, 11.39, 30.84], [4.7, 9.91, 29.33], [1.35, 12.87, 29.32], [3.04, 11.4, 29.14]], "relaxed_positions_A": [[3.79, 7.94, 7.29], [1.34, 5.67, 7.45], [5.18, 17.26, 9.29], [2.59, 6.72, 8.45], [4.07, 5.72, 9.6], [1.82, 7.91, 10.0], [1.07, 3.35, 10.11], [4.23, 1.2, 10.37], [2.82, 4.53, 11.45], [5.63, 2.24, 11.45], [1.33, 1.14, 12.52], [4.55, 3.34, 12.8], [3.91, 7.87, 12.92], [1.47, 5.71, 13.18], [0.0, 0.0, 14.27], [2.82, 6.79, 14.27], [4.17, 5.71, 15.36], [1.73, 7.87, 15.62], [1.09, 3.34, 15.74], [4.29, 1.18, 16.0], [2.82, 4.53, 17.09], [0.0, 2.26, 17.09], [1.35, 1.18, 18.18], [4.55, 3.34, 18.44], [3.91, 7.87, 18.56], [1.47, 5.71, 18.82], [0.0, 0.0, 19.91], [2.82, 6.79, 19.91], [4.17, 5.71, 21.0], [1.73, 7.88, 21.26], [1.11, 3.41, 21.55], [4.34, 1.17, 21.73], [2.86, 4.63, 22.86], [0.02, 2.25, 22.86], [1.4, 1.18, 23.95], [4.55, 3.35, 24.21], [3.92, 7.95, 24.0], [1.62, 5.88, 24.72], [0.46, 17.22, 25.04], [3.11, 7.04, 25.7], [4.42, 6.12, 26.85], [2.0, 8.42, 26.75], [3.79, 17.0, 7.29], [1.34, 14.73, 7.45], [5.18, 8.21, 9.29], [2.59, 15.78, 8.45], [4.07, 14.78, 9.6], [1.82, 16.97, 10.0], [1.07, 12.41, 10.11], [4.23, 10.26, 10.37], [2.82, 13.59, 11.45], [5.63, 11.3, 11.45], [1.33, 10.2, 12.52], [4.55, 12.4, 12.8], [3.91, 16.93, 12.92], [1.47, 14.77, 13.18], [0.0, 9.06, 14.27], [2.82, 15.85, 14.27], [4.17, 14.77, 15.36], [1.73, 16.93, 15.62], [1.09, 12.4, 15.74], [4.29, 10.24, 16.0], [2.82, 13.59, 17.09], [0.0, 11.32, 17.09], [1.35, 10.24, 18.18], [4.55, 12.4, 18.44], [3.91, 16.93, 18.56], [1.47, 14.77, 18.82], [0.0, 9.06, 19.91], [2.82, 15.85, 19.91], [4.17, 14.77, 21.0], [1.74, 16.95, 21.26], [1.04, 12.5, 21.28], [4.27, 10.26, 21.56], [2.8, 13.56, 22.7], [5.63, 11.36, 22.62], [1.44, 10.33, 23.64], [4.56, 12.38, 24.03], [3.82, 16.84, 24.31], [1.49, 14.69, 24.52], [0.46, 8.41, 24.88], [3.03, 15.49, 25.74], [4.22, 14.28, 26.65], [1.83, 16.62, 27.03], [0.21, 14.41, 48.72], [4.17, 0.85, 48.63], [1.88, 15.89, 48.63], [0.21, 17.43, 47.19], [3.03, 14.41, 47.13], [1.71, 0.95, 45.65], [4.34, 15.79, 45.65], [3.02, 17.43, 44.46], [0.2, 2.33, 44.41], [1.5, 16.05, 43.21], [4.53, 0.7, 43.2], [3.02, 14.42, 41.73], [0.2, 17.44, 41.73], [4.54, 16.05, 40.25], [1.51, 0.7, 40.25], [0.2, 14.41, 39.05], [3.02, 17.43, 39.0], [4.32, 0.95, 37.79], [1.71, 15.8, 37.79], [0.2, 17.44, 36.32], [3.02, 14.42, 36.32], [1.72, 0.95, 34.84], [4.33, 15.8, 34.84], [2.98, 17.39, 33.68], [0.2, 2.33, 33.6], [1.51, 16.03, 32.36], [4.51, 0.68, 32.48], [3.02, 14.42, 30.79], [0.18, 17.49, 30.98], [4.66, 16.08, 29.43], [1.35, 0.89, 29.56], [2.84, 17.36, 28.89], [0.21, 2.33, 48.72], [4.17, 6.89, 48.63], [1.88, 3.81, 48.63], [0.21, 5.35, 47.19], [3.03, 2.34, 47.13], [1.71, 6.99, 45.65], [4.34, 3.72, 45.65], [3.02, 5.35, 44.46], [0.2, 8.37, 44.41], [1.5, 3.97, 43.21], [4.53, 6.74, 43.2], [3.02, 2.34, 41.73], [0.2, 5.36, 41.73], [4.54, 3.97, 40.25], [1.51, 6.74, 40.25], [0.2, 2.33, 39.05], [3.02, 5.35, 39.0], [4.32, 6.99, 37.79], [1.71, 3.72, 37.79], [0.2, 5.36, 36.32], [3.02, 2.34, 36.32], [1.72, 6.99, 34.84], [4.33, 3.72, 34.84], [3.07, 5.4, 33.67], [0.23, 8.4, 33.55], [1.53, 3.99, 32.49], [4.55, 6.76, 32.37], [3.04, 2.37, 31.0], [0.23, 5.3, 30.97], [4.67, 3.84, 29.53], [1.4, 6.69, 29.43], [3.3, 5.56, 28.73], [0.21, 8.37, 48.72], [4.17, 12.93, 48.63], [1.88, 9.85, 48.63], [0.21, 11.39, 47.19], [3.03, 8.37, 47.13], [1.71, 13.03, 45.65], [4.34, 9.76, 45.65], [3.02, 11.39, 44.46], [0.2, 14.41, 44.41], [1.5, 10.01, 43.21], [4.53, 12.78, 43.2], [3.02, 8.38, 41.73], [0.2, 11.4, 41.73], [4.54, 10.01, 40.25], [1.51, 12.78, 40.25], [0.2, 8.37, 39.05], [3.02, 11.39, 39.0], [4.32, 13.03, 37.79], [1.71, 9.76, 37.79], [0.2, 11.4, 36.32], [3.02, 8.38, 36.32], [1.72, 13.03, 34.84], [4.33, 9.76, 34.84], [3.03, 11.39, 33.63], [0.19, 14.39, 33.55], [1.54, 10.01, 32.32], [4.52, 12.77, 32.32], [3.03, 8.33, 30.8], [0.21, 11.39, 30.84], [4.7, 9.9, 29.32], [1.35, 12.87, 29.31], [3.04, 11.4, 29.14]], "largest_force_eV_per_A": 0.019}, "notes_on_the_results": {"known_limit": "Our DFT code often warns that a k-mesh, which is shifted off Γ, lacks the crystal's symmetry. For 107 bulk crystals with that warning, the HSE06 gaps were within 0.1 eV of VASP's. Its effect on the slabs is untested. ", "warnings": ["InPS₄'s bare levels, and so the dipole, are those of its partly filled plane, and may be far from a real surface's. So may the line-up, where the crystals hardly bond.", "Cu₂CdGeSe₄'s bare levels, and so the dipole, are those of its partly filled plane, and may be far from a real surface's. So may the line-up, where the crystals hardly bond."]}, "run_times": ["structure search with the learned potential PET-MAD and D3 (180 atoms): 368 s on 16 vCPUs (AMD EPYC).", "r²SCAN+rVV10 potentials and edges of a bulk crystal in our DFT code, 2 runs (6 to 8 atoms): 9 to 15 s each on 16 vCPUs (AMD EPYC).", "HSE06 band edges of a bulk crystal in our DFT code, 2 runs (6 to 8 atoms): 19 to 31 s each on 16 vCPUs (AMD EPYC, Intel Xeon).", "r²SCAN+rVV10 relaxation of a slab in our DFT code, 3 runs (84 to 180 atoms): 117 to 1,082 s each on 16 vCPUs (Intel Xeon).", "r²SCAN+rVV10 single point of a slab in our DFT code, 3 runs (84 to 180 atoms): 91 to 575 s each on 16 vCPUs (Intel Xeon)."]}